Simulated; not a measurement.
{"property": "local vibrational modes of a defect", "host": "β-Si₃N₄", "formula": "Si3N4", "defect": "an interstitial O paired with an interstitial O", "symbol": "O_i–O_i", "charge": "0", "space_group_of_the_host": "P6_3/m", "series": ["Local modes of an interstitial O paired with another defect, in β-Si₃N₄", "Local modes of O_i–O_i in β-Si₃N₄, by charge", "Local modes of O_i–O_i(0) across hosts"], "method": "Every value is calculated by DFT, and not measured, in the plane-wave PAW program VASP 6.6.1, and is in the meta-GGA r²SCAN unless it's under another method's name. The cell has 84 sites, on the lattice of r²SCAN in our DFT code, with one mean-value k-point, a cutoff of 500 eV and the PAW files N_GW_new, O_GW_new and Si. Each run began with a rough one in PBEsol. The form and spin that it starts from were the lowest at this charge in HSE06, in a search of many sites, shapes and spins in our DFT code, on an earlier build, in which this charge is stable for some Fermi levels. That leaves out states whose carrier spreads into the host's bands. Such a search misses a lower form in about 4% of cases. r²SCAN relaxed that start, and moved each light atom (O#2, O#3 and N#1) by ±0.02 Å along three axes. The other force constants began as the perfect supercell's in r²SCAN, with guessed springs for new bonds. Those that a local mode needs were then calculated, by further moves along it, until at least 95% of it lay along calculated moves. That analysis is by our own code. To compare methods, the screened hybrid HSE06 and the GGAs PBEsol and RPBE were each set to relax the defect in that cell, and to move it there along the highest of those modes, up to three (only the highest of a degenerate set), allowing for a small change in their shape. All keep that one lattice. Each method's own would change its values. There is no dispersion term, spin–orbit coupling, temperature or zero-point expansion of the lattice.", "lab_check": "For modes of heavier atoms, r²SCAN passed a check against 45 measured lines in semiconductors, with none in an oxide. It found no mode for one. Its harmonic values of the rest were 2.0% off on average and 9% at worst, and its changes between defects in one host were 8% off, with the right sign in 269 of the 270 that were over 3%. HSE06 was about 2% off, and PBEsol and RPBE 3 to 4% too low. Over both H and heavier atoms, 45 isotope shifts were 4.6% off. Most of the measured lines were read in abstracts, reviews and tables, and no mode in a gap of the host's bands was among them.", "known_error": "In 95 defects in oxides, nitrides and other crystals with wide gaps, a cell of about twice this size changed local modes by 0.5% on average and 2.6% at most, but for one that relaxed otherwise. A 2×2×2 k-mesh changed those of about 120 defects by 0.2% on average and 3% at most. Harder PAW files at 950 eV changed 115 defects' modes by 0.5% on average and 7% at most. Moving every atom changed three defects' by at most 0.2%. A mode near a band's edge can count as local in one cell and not in another, and one can be missed if it's weakly localised, above all in a gap, or if it lies mostly on a displaced neighbour. Under 1,000 cm⁻¹ HSE06's values, which come from its forces, are now and then rough. ", "definitions": "A local mode here lies outside the perfect crystal's phonon bands (over 1% above their top, or in a gap and 2.5% clear of them), and has at least 30% of its kinetic energy on the light atoms and their neighbours. The defect's other atoms may have modes of their own, which are given apart, and only where they were calculated and lie over 2% above the bands. The point group is that of the atoms within about 3 Å of the defect, to 0.05 Å. Modes that it makes degenerate are given as one, at their mean, since the cell's shape and its k-points can split them, and can lower the point group too. Wavenumbers are harmonic unless they're called anharmonic, and are for each element's commonest isotope. Whether a mode shows in infrared absorption or Raman scattering isn't calculated. A light atom's force constants and own wavenumbers are with every other atom held, along its three principal axes, and aren't lines of a spectrum. Its quartiles are those of the wavenumbers among which its kinetic energy along that axis is shared once all atoms move. Inside the host's bands these are rough, since they rest mostly on the perfect crystal's force constants, and are no sharp lines. A small v is a vacancy.", "notes": ["The partly guessed force constants suggest a further mode above the host's bands, on the defect's other atoms. It wasn't calculated, and may be false."], "structure_in_r²SCAN": {"shape": "One N lies 0.84 Å from a 4-fold site of Si, with 1 N at 1.24 Å and 1 Si at 1.72 Å. One O lies 0.81 Å from a 3-fold site of N, with 2 Si at 1.60 to 1.70 Å. One O lies between the sites, with 2 Si at 1.58 to 1.83 Å. Of the host's other atoms, these have drawn apart: Si–N from 1.73 to 2.75 Å.", "point_group": "C1", "atoms_Å": {"N#1": "0.000 0.000 0.000", "O#2": "0.834 0.896 1.904", "O#3": "-0.076 2.677 0.781", "N#4": "-0.489 -1.138 -0.117", "Si#5": "-0.570 1.604 -0.266", "Si#6": "-0.400 0.652 2.897", "Si#7": "1.631 2.269 1.299"}, "largest_force_left_eV/Å": 0.01}, "electrons_in_r²SCAN": {"net_spin_μB": 0, "least_gap_within_one_spin_at_the_k_point_eV": 1.79, "energies_of_other_net_spins_above_it_unrelaxed_eV": {"2 μB": 1.02}}, "top_of_the_host's_phonon_bands_in_r²SCAN": "1121 cm⁻¹, from the force constants of a perfect cell of 168 sites. Those lack the long-range field of the longest longitudinal optical waves, which may lie higher, or in a gap. Without that field a gap among the optical bands can also close, and a mode in it then isn't listed.", "local_modes": [{"r²SCAN_wavenumber_cm⁻¹": 1596, "degeneracy": 1, "lies": "42% above the host's phonon bands", "motion": "It mainly stretches N#4–N#1.", "shares_of_its_kinetic_energy": {"N#1": 0.54, "N#4": 0.45}, "moves_for_a_longest_of_1": {"N#1": "0.25 0.97 0.06", "N#4": "-0.32 -0.84 -0.07", "Si#5": "0.04 -0.06 -0.01"}, "changes_of_bonds_with_those_moves": {"N#1–N#4": 1.89, "N#1–Si#5": -0.88}, "direction_of_N#1's_move": "87° from the c axis", "isotopes_in_r²SCAN": [{"change": "¹⁵N in place of ¹⁴N at N#1", "wavenumber_cm⁻¹": 1567, "shift_cm⁻¹": -29.0}, {"change": "¹⁵N in place of ¹⁴N at N#4", "wavenumber_cm⁻¹": 1572, "shift_cm⁻¹": -23.7}], "by_method_cm⁻¹": {"r²SCAN": 1596, "HSE06": 1695, "PBEsol": 1561, "RPBE": 1539}, "methods'_range_as_%_of_their_mean": 9.8}, {"r²SCAN_wavenumber_cm⁻¹": 774, "degeneracy": 1, "lies": "in the gap between the host's phonon bands, from 735 to 854 cm⁻¹, but so near them that the longest longitudinal optical waves, which the cell lacks, may reach it", "shares_of_its_kinetic_energy": {"N#1": 0.32, "Si#5": 0.22, "N#4": 0.21}, "moves_for_a_longest_of_1": {"N#1": "0.66 -0.71 0.24", "O#2": "-0.04 -0.02 -0.03", "O#3": "0.09 0.05 0.13", "N#4": "0.22 -0.79 -0.08", "Si#5": "-0.34 0.43 -0.23", "Si#6": "0.02 0.02 0.06"}, "changes_of_bonds_with_those_moves": {"O#3–Si#5": 0.11, "N#1–N#4": 0.27, "N#1–Si#5": 1.47}, "direction_of_N#1's_move": "76° from the c axis", "isotopes_in_r²SCAN": [{"change": "¹⁵N in place of ¹⁴N at N#1", "wavenumber_cm⁻¹": 766, "shift_cm⁻¹": -8.0}], "by_method_cm⁻¹": {"r²SCAN": 774, "HSE06": 770, "PBEsol": 771, "RPBE": 767}, "methods'_range_as_%_of_their_mean": 0.9}], "light_atoms_in_r²SCAN": [{"atom": "O#2", "neighbours_Å": {"Si#6": 1.603, "Si#7": 1.699}, "angle_between_them_°": 135, "principal_axes": [{"axis": "-0.65 -0.45 0.61", "force_constant_eV/Å²": 49.9, "own_wavenumber_cm⁻¹": 921, "quartiles_cm⁻¹": [720, 1020, 1080]}, {"axis": "-0.58 0.82 -0.01", "force_constant_eV/Å²": 17.0, "own_wavenumber_cm⁻¹": 537, "quartiles_cm⁻¹": [300, 570, 660]}, {"axis": "0.49 0.36 0.80", "force_constant_eV/Å²": 10.3, "own_wavenumber_cm⁻¹": 419, "quartiles_cm⁻¹": [250, 360, 490]}]}, {"atom": "O#3", "neighbours_Å": {"Si#5": 1.579, "Si#7": 1.83}, "angle_between_them_°": 109, "principal_axes": [{"axis": "-0.42 -0.64 -0.64", "force_constant_eV/Å²": 42.1, "own_wavenumber_cm⁻¹": 846, "quartiles_cm⁻¹": [390, 1000, 1030]}, {"axis": "-0.76 0.63 -0.14", "force_constant_eV/Å²": 14.6, "own_wavenumber_cm⁻¹": 499, "quartiles_cm⁻¹": [300, 490, 590]}, {"axis": "-0.50 -0.43 0.76", "force_constant_eV/Å²": 11.6, "own_wavenumber_cm⁻¹": 444, "quartiles_cm⁻¹": [260, 360, 580]}]}, {"atom": "N#1", "neighbours_Å": {"N#4": 1.244, "Si#5": 1.723}, "angle_between_them_°": 135, "principal_axes": [{"axis": "-0.18 -0.98 -0.04", "force_constant_eV/Å²": 78.0, "own_wavenumber_cm⁻¹": 1231, "quartiles_cm⁻¹": [520, 1600, 1600]}, {"axis": "-0.95 0.18 -0.27", "force_constant_eV/Å²": 19.6, "own_wavenumber_cm⁻¹": 617, "quartiles_cm⁻¹": [430, 570, 770]}, {"axis": "-0.27 0.01 0.96", "force_constant_eV/Å²": 10.3, "own_wavenumber_cm⁻¹": 447, "quartiles_cm⁻¹": [300, 450, 540]}]}], "bonds_by_method_Å": {"O#2–Si#6": {"r²SCAN": 1.603, "HSE06": 1.601, "PBEsol": 1.614, "RPBE": 1.616}, "O#3–Si#5": {"r²SCAN": 1.579, "HSE06": 1.576, "PBEsol": 1.591, "RPBE": 1.594}, "N#1–N#4": {"r²SCAN": 1.244, "HSE06": 1.231, "PBEsol": 1.25, "RPBE": 1.256}}, "host_crystal": {"primitive_cell_Å": ["0.0000 0.0000 -2.9061", "3.8027 -6.5865 0.0000", "-7.6055 0.0000 0.0000"], "supercell_matrices": {"84 sites": [[2, 1, 0], [2, -1, -1], [-2, 0, -1]]}}, "run_times": ["r²SCAN relaxation, force constants and local modes, in VASP, in the small cell (86 atoms): 1,844 s on 16 vCPUs (AMD EPYC).", "HSE06 relaxation and displacements, in VASP, in the small cell (86 atoms): 2,402 s on 16 vCPUs (AMD EPYC).", "PBEsol relaxation and displacements, in VASP, in the small cell (86 atoms): 273 s on 16 vCPUs (AMD EPYC).", "RPBE relaxation and displacements, in VASP, in the small cell (86 atoms): 379 s on 16 vCPUs (AMD EPYC).", "r²SCAN single point at another spin, in VASP, in the small cell (86 atoms): 80 s on 16 vCPUs (Intel Xeon)."]}